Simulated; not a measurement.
{"property": "how strain changes a point defect's energies", "host": "rhombohedral LaAlO3", "formula": "LaAlO3", "defect": "Si on a site of Al", "symbol": "Si_Al", "method": "Plane-wave PAW DFT, in a supercell of 160 sites with one k-point away from Γ, Gaussian smearing of 0.01 eV and no symmetry, at 0 K and without vibrations, dispersion or spin–orbit coupling. Each charge starts from its own lowest site, structure and spin, which a search of many sites, rebonded shapes and random moves had found in r²SCAN and HSE06, without strain and with an older build. HSE06 relaxed the atoms to 0.005 eV/Å without strain, and to 0.01 at each strain of the series. DD-r²SCAN and r²SCAN each moved the atoms again, without strain. Each method has its own lattice and elastic constants, and its cutoff's middle is 510 eV in HSE06, 570 eV in DD-r²SCAN and 570 eV in r²SCAN. DD-r²SCAN is a dielectric-dependent global hybrid on r²SCAN, whose 22.6% of exact exchange is the inverse of r²SCAN's optical permittivity. Each relaxed cell was searched for lower electronic states. A strained one starts from the unstrained structure and magnetic order, so another form may come lower under strain. Dipoles come from the stress less the perfect supercell's, averaged over the defect's own symmetry. Charged formation energies have Kumagai and Oba's correction, with r²SCAN's static permittivity and its slope in the strain. Their dipoles take the band edge's own slope, in place of the program's estimated offset.", "known_error": "Against measurements, and as a share of their mean size, HSE06 missed the volumes of 12 dopants in Si, Ge, GaAs and diamond by 20% on average, the pressure shifts of 16 levels in Si, Ge, GaAs and InP by 19%, and the traceless dipoles of 6 defects in Si and diamond by 26%, with every clear sign right. Most of those levels' shifts are largely the band's own. No other host was checked, and so no oxide or nitride.", "definitions": "Strain and stress are positive in tension. The conventional cell's a lies along x and its b in the plane of x and y, and tensors are listed as xx, yy, zz, yz, xz and xy. The elastic dipole is minus the formation energy's slope in the strain, with the atoms' chemical potentials fixed. The relaxation volume is that energy's slope in the pressure, where 1 Å³ is 6.24 meV/GPa. It's the crystal's change of volume at a fixed number of sites. An atom's listed neighbours are only its nearest, and may leave out bonds that are over about a tenth longer. A charged defect's values depend on where its electrons go, and have the Fermi level tied to the valence band's top unless they name the conduction band. Where a strain splits either edge, dipoles and slopes take its mean, while the series takes the highest valence state and the lowest conduction one. Under biaxial strain the crystal is a film on the named plane with a free face, and under uniaxial stress a bar along the named direction with free sides, both by linear elasticity. The values hold only for the printed form and its copies under the host's symmetry. Any form on an unlike site or along an unlike bond wasn't strained, though it can lie close in energy and have slopes of the other sign.", "notes": ["This host's stress is far from linear in a strain of 1%, so its elastic constants, and the volumes and slopes that rest on them, are rough.", "At a biaxial strain of -2% in HSE06, the charge +1 may have changed its form, as an atom moved 0.17 Å and its energy is 231 meV higher than the stresses account for.", "The series has no value for the charge +1 at a biaxial strain of -1%, since the whole supercell distorted, so the strained host may not be stable around it."], "host_crystal": {"space_group": "R-3c", "a_b_c_Å": {"HSE06": [5.359, 5.359, 13.07], "DD-r²SCAN": [5.341, 5.341, 13.046], "r²SCAN": [5.369, 5.369, 13.111]}, "volume_per_atom_Å3": {"HSE06": 10.83, "DD-r²SCAN": 10.74, "r²SCAN": 10.91}, "bulk_modulus_GPa": {"HSE06": 200, "DD-r²SCAN": 211, "r²SCAN": 200}, "elastic_constants_in_HSE06_GPa": {"C11": 333, "C12": 166, "C13": 95, "C14": 47, "C24": -47, "C33": 425, "C44": 115, "C56": 47, "C66": 83}, "band_gap_eV": {"HSE06": 5.46, "DD-r²SCAN": 6.22, "r²SCAN": 4.39}, "gap_under_pressure_meV_per_GPa": {"HSE06": -9.1, "DD-r²SCAN": -8.3, "r²SCAN": -5.9}, "dipole_to_add_per_unit_charge_for_the_conduction_band_in_HSE06_eV": [-3.9, -3.9, 2.6, 0.0, 0.0, 0.0]}, "states": [{"charge": 1, "net_spin_μB": 0, "structure_in_HSE06": {"point_group_within_0.1_Å": "-3", "in_words": "One Si has 6 O at 1.81 Å, and lies on a site of Al, which in the perfect crystal has 6 neighbours at a mean 1.90 Å.", "nearest_atoms_Å": ["Si 0.00 0.00 0.00", "O -0.17 -1.47 -1.04", "O 1.19 -0.88 1.04", "O 0.17 1.47 1.04", "O -1.19 0.88 -1.04", "O -1.36 -0.59 1.03", "O 1.36 0.59 -1.03"]}, "Bader_charges_and_volumes_in_HSE06": "Si +3.31 e and 2.6 Å³; the perfect host's Al +2.59 e and 3.1 Å³; the perfect host's La +2.19 e and 16.3 Å³; the perfect host's O -1.59 e and 11.6 Å³", "elastic_dipole_eV": {"HSE06": [-5.8, -5.8, -5.1, 0.0, 0.0, 0.0], "DD-r²SCAN": [-6.2, -6.2, -5.3, 0.0, 0.0, 0.0], "r²SCAN": [-5.8, -5.8, -5.0, 0.0, 0.0, 0.0]}, "relaxation_volume_Å3": {"HSE06": -4.5, "DD-r²SCAN": -4.5, "r²SCAN": -4.4}, "relaxation_volume_with_the_Fermi_level_at_the_conduction_band_Å3": {"HSE06": -5.9, "DD-r²SCAN": -5.8, "r²SCAN": -5.4}, "slopes_of_the_formation_energy": {"meV_per_%_of_biaxial_strain": {"(0 0 1)": {"HSE06": 93, "DD-r²SCAN": 100, "r²SCAN": 95}}, "meV_per_%_of_strain_under_uniaxial_stress": {"[1 0 0]": {"HSE06": 21, "DD-r²SCAN": 23, "r²SCAN": 21}}}}], "agreement_of_the_methods": "Each of the defect's volumes and slopes has 3 methods. Of the 4 that aren't close to zero, they agree on every sign, and their range is a median 8% of the largest size.", "series_in_HSE06": {"hydrostatic_pressure": {"volume_change_%": [-1.5, 0.0, 1.5], "pressure_GPa": [3.1, 0.0, -2.89], "band_gap_eV": [5.426, 5.456, 5.486], "charge_+1": {"change_in_formation_energy_meV": [-85, 0, 82], "the_same_at_the_conduction_band_meV": [-116, 0, 111], "mean_distance_from_Si_to_its_6_nearest_O_Å": [1.799, 1.806, 1.813]}}, "biaxial_strain_on_(0 0 1)": {"strain_%": [-2.0, -1.0, 0.0, 1.0, 2.0], "stress_GPa": [-9.81, -4.72, 0.0, 4.4, 8.5], "volume_change_per_unit_strain": 1.55, "band_gap_eV": [5.244, 5.36, 5.456, 5.516, 5.526], "rise_of_the_valence_top_beyond_its_mean_slope_meV": [13, 3, 0, 23, 87], "charge_+1": {"change_in_formation_energy_meV": [-143, null, 0, 115, 265], "the_same_at_the_conduction_band_meV": [-356, null, 0, 175, 335], "mean_distance_from_Si_to_its_6_nearest_O_Å": [1.791, null, 1.806, 1.814, 1.822]}}, "uniaxial_stress_along_[1 0 0]": {"strain_%": [-1.0, 0.0, 1.0], "stress_GPa": [-2.82, 0.0, 3.0], "volume_change_per_unit_strain": 0.34, "band_gap_eV": [4.99, 5.456, 5.163], "rise_of_the_valence_top_beyond_its_mean_slope_meV": [78, 0, 32], "charge_+1": {"change_in_formation_energy_meV": [59, 0, 55], "the_same_at_the_conduction_band_meV": [-407, 0, -238], "mean_distance_from_Si_to_its_6_nearest_O_Å": [1.805, 1.806, 1.808]}}}, "run_times": ["HSE06 relaxation and search for lower states of the perfect supercell, in the DFT code (160 atoms): 37 s on one H200.", "HSE06 relaxation and search for lower states, in the DFT code (160 atoms): 38 s on one H100.", "HSE06 relaxations and searches for lower states under strain of the perfect supercell, in the DFT code, 3 runs (160 atoms): 58 to 96 s each on one H200.", "HSE06 relaxations and searches for lower states under strain, in the DFT code (160 atoms): 187 s on one H100.", "DD-r²SCAN relaxation and search for lower states of the perfect supercell, in the DFT code (160 atoms): 49 s on one H200.", "DD-r²SCAN relaxation and search for lower states, in the DFT code (160 atoms): 39 s on one H100.", "r²SCAN relaxation and search for lower states of the perfect supercell, in the DFT code (160 atoms): 339 s on 8 vCPUs (AMD EPYC).", "r²SCAN relaxation and search for lower states, in the DFT code (160 atoms): 187 s on 8 vCPUs (AMD EPYC)."]}